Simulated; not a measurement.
{"series": "Selective deposition: HfCp(NMe₂)₃ [(cyclopentadienyl)tris(dimethylamido)hafnium] on a layer of HexSH [hexanethiol] on each surface", "what_changes": "the surface", "about": "These values are gathered from the members' own records, and the series may have further members that aren't given here. A pair of members is compared in the methods that have both. The methods disagree on it if two put it in opposite orders, each by more than any stated margin, and it's otherwise too close to tell if one is within that margin. Signs are counted likewise. A percentage is null where the mean size is within the margin. Agreement between methods doesn't show that they're right.", "quantities": [{"quantity": "the whole precursor's adsorption energy on the full layer, in eV", "methods_and_checks": ["Plane-wave PAW DFT on slabs in the DFT code. Learned potentials proposed the structures, r²SCAN+rVV10 converged them, and any other method is a single point on those. Energies have no zero-point terms. Each member has the fastest of its searched reactions, by transition-state theory at 250 °C and 10 Pa, so the sort can change along the series. A product can fall back until its by-product leaves, or until a further step uses it up, which is assumed to take a second. An H atom that splits off an arriving molecule on a metal is assumed not to return. The layer is one packing in a small periodic cell, on an ideal slab, and a missing molecule repeats in every cell. A real layer has a range of gaps, and boundaries and dirt, and can spread aside to make room. A co-reactant can also change it, as by hydrolysing a silane's remaining ligands. So these numbers don't say whether a real film grows. No barrier in a layer has been checked against a measurement. Forty cases on layers were searched again, from another seed and with twice the effort. In r²SCAN+rVV10, 76 bound states moved by 0.06 eV on average (5% of the binding), and three were lower by 0.2 to 0.9 eV. 126 reactions' tops moved by 0.15 eV (13% of their mean distance from the gas's level): 12 were lower by 0.2 to 1.3 eV, and 14 higher by 0.2 to 1.0. So the fastest rate at 250 °C moved over a hundredfold on 17 of 75 faces. Both searches share their potentials and their rules for sites, and can miss the same path. These are calculated steps on ideal slabs, and no forecast of whether or where a film grows, even where the methods agree. A rule that we built on such steps called 22 of 50 published cases of selective deposition rightly (44%), where always saying “no selectivity” gets 25."], "members": [{"member": "amorphous HfO₂ with 6.7 OH per nm²", "r²SCAN+rVV10": -0.69, "rev-vdW-DF2": -0.64, "optB88-vdW": -0.97, "HSE06-D3(BJ)": -0.71, "ωB97M-V": -0.81}]}, {"quantity": "the energy of the fastest reaction's top on the full layer, from the reactants, in eV"}, {"quantity": "the whole precursor's adsorption energy on the layer with one molecule missing, in eV", "methods_and_checks": ["Plane-wave PAW DFT on slabs in the DFT code. Learned potentials proposed the structures, r²SCAN+rVV10 converged them, and any other method is a single point on those. Energies have no zero-point terms. Each member has the fastest of its searched reactions, by transition-state theory at 250 °C and 10 Pa, so the sort can change along the series. A product can fall back until its by-product leaves, or until a further step uses it up, which is assumed to take a second. An H atom that splits off an arriving molecule on a metal is assumed not to return. The layer is one packing in a small periodic cell, on an ideal slab, and a missing molecule repeats in every cell. A real layer has a range of gaps, and boundaries and dirt, and can spread aside to make room. A co-reactant can also change it, as by hydrolysing a silane's remaining ligands. So these numbers don't say whether a real film grows. No barrier in a layer has been checked against a measurement. Forty cases on layers were searched again, from another seed and with twice the effort. In r²SCAN+rVV10, 76 bound states moved by 0.06 eV on average (5% of the binding), and three were lower by 0.2 to 0.9 eV. 126 reactions' tops moved by 0.15 eV (13% of their mean distance from the gas's level): 12 were lower by 0.2 to 1.3 eV, and 14 higher by 0.2 to 1.0. So the fastest rate at 250 °C moved over a hundredfold on 17 of 75 faces. Both searches share their potentials and their rules for sites, and can miss the same path. These are calculated steps on ideal slabs, and no forecast of whether or where a film grows, even where the methods agree. A rule that we built on such steps called 22 of 50 published cases of selective deposition rightly (44%), where always saying “no selectivity” gets 25."], "members": [{"member": "amorphous HfO₂ with 6.7 OH per nm²", "r²SCAN+rVV10": -0.9, "rev-vdW-DF2": -0.84, "optB88-vdW": -1.26, "HSE06-D3(BJ)": -0.94, "ωB97M-V": -1.07}]}, {"quantity": "the energy of the fastest reaction's top on the layer with one molecule missing, from the reactants, in eV"}]}